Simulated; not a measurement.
{"title": "Pd dissolved in ordered TiTaN₂", "series": ["Guests in ordered TiTaN₂, between the sites", "Guests in ordered TiTaN₂, on the N site", "Guests in ordered TiTaN₂, on the Ta site", "Guests in ordered TiTaN₂, on the Ti site", "Pd in conducting nitrides, between the sites", "Pd in conducting nitrides, on a metal's site", "Pd in conducting nitrides, on a non-metal's site"], "method": "Plane-wave PAW DFT in our DFT code, in a neutral periodic cell of the ideal crystal, of fixed size, at 0 K, with no zero-point energy or spin–orbit coupling. The learned potential PET-OMat-S 1.0 proposed starting structures, and gives none of the values. r²SCAN relaxed them with quicker settings: a 2×2×2 k-mesh, a smearing of 0.2 eV, coarser grids, larger cores for a host's late metals, and plane waves that fade out around 390 eV. r²SCAN's energies are single points at those structures, on a 6×6×6 mesh (interpolated from a coarser one) with that cutoff at 510 eV and a search for lower electronic and magnetic states, and are extrapolated from a smearing of 0.1 eV to none. PBEsol, RPBE and optB86b-vdW gave single points on the coarse mesh, with spin only where r²SCAN has moments and with those structures stretched to each one's own lattice, and take r²SCAN's correction for the mesh. Tantalum has 13 valence electrons.", "definitions": "A solution energy is that of putting one guest atom in the crystal, and is positive where that costs energy. The guest comes from face-centred cubic Pd. A removed host atom joins its own pure element (hexagonal close-packed Ti; body-centred cubic Ta; N₂ gas), so energies for different sites aren't for one equilibrium. A relaxation volume is by how much the defect would swell the crystal at a fixed shape (which the bulk modulus also assumes), from the cell's pressure. The strain energy is roughly what that swelling would take off the solution energy, and hasn't been taken off.", "known_errors": "These solution energies haven't been checked against measurements. In tests, a final mesh 1.6 times as dense moved 9 solution energies by 0.03 eV on average (0.9% of their size, and 0.06 eV at most). Cells of twice the size moved 15 solution energies by 0.05 eV on average (1.4% of their size, and 0.19 eV at most). VASP in our DFT code's place moved 9 solution energies by 0.01 eV on average (0.3% of their size, and 0.03 eV at most).", "host": {"name": "ordered TiTaN₂", "structure": "rock salt with its two metals in the γ-LiFeO₂ order, as a model of the random alloy", "space_group": "I4_1/amd (141)", "r²SCAN lattice constants, Å": [4.319, 4.319, 8.647], "r²SCAN bulk modulus, GPa": 322, "supercell": "128 sites, at least 12.22 Å from their images", "formation energy, eV per atom": {"r²SCAN": -1.5, "PBEsol": -1.53, "RPBE": -1.12, "optB86b-vdW": -1.53}, "r²SCAN mean Bader charges, e": {"Ti": 1.74, "Ta": 2.06, "N": -1.9}}, "sites": {"on the Ti site": {"solution energy, eV": {"against pure Ti": {"r²SCAN": 4.7, "PBEsol": 5.36, "RPBE": 4.65, "optB86b-vdW": 5.14}}, "agreement": "r²SCAN, PBEsol, RPBE and optB86b-vdW put it from 4.65 to 5.36 eV, a spread of 15% of r²SCAN's value.", "in r²SCAN": {"guest's nearest atoms' distances, Å": {"N": [2.02, 2.25, 2.31, 2.49, 2.51]}, "guest's Bader charge, e": 0.14, "guest's Bader volume, Å³": 13.5, "guest's moment, μB": 0.0, "relaxation volume, Å³": 6.6, "those distances in the perfect crystal, Å": {"N": [2.14, 2.14, 2.16, 2.16, 2.16, 2.16]}, "guest's distance from the site, Å": 0.53, "largest move of a host atom, Å": 0.34, "strain energy of the fixed cell, eV": 0.03, "atoms around the guest (x y z from it, Å)": "N 0.12 -2.01 -0.18; N 0.12 0.57 2.17; N -2.24 0.55 -0.17; N 2.41 0.57 -0.19; N 0.09 0.55 -2.45; N 0.11 2.66 -0.17; Ti 0.10 -1.71 2.06; Ta -2.12 -1.70 -0.21; Ta 2.27 -1.59 -0.18; Ta 0.15 -1.56 -2.29; Ta -2.05 0.51 2.00; Ta 2.27 0.44 1.95; Ti -2.08 0.44 -2.26; Ti 2.24 0.44 -2.25; N -2.03 -1.62 1.98; Ti 0.11 2.70 1.94; Ta -2.00 2.70 -0.13; N 2.24 -1.69 2.02; Ta 2.22 2.68 -0.13"}}, "on the Ta site": {"solution energy, eV": {"against pure Ta": {"r²SCAN": 3.08, "PBEsol": 3.97, "RPBE": 3.2, "optB86b-vdW": 3.68}}, "agreement": "r²SCAN, PBEsol, RPBE and optB86b-vdW put it from 3.08 to 3.97 eV, a spread of 29% of r²SCAN's value.", "in r²SCAN": {"guest's nearest atoms' distances, Å": {"N": [2.0, 2.27, 2.31, 2.42, 2.52]}, "guest's Bader charge, e": 0.16, "guest's Bader volume, Å³": 13.6, "guest's moment, μB": 0.0, "relaxation volume, Å³": 4.9, "those distances in the perfect crystal, Å": {"N": [2.16, 2.16, 2.16, 2.16, 2.19, 2.19]}, "guest's distance from the site, Å": 0.48, "largest move of a host atom, Å": 0.28, "strain energy of the fixed cell, eV": 0.02, "atoms around the guest (x y z from it, Å)": "N -1.99 0.07 -0.15; N 0.52 0.07 2.21; N 0.50 -2.25 -0.15; N 0.50 2.36 -0.18; N 0.50 0.04 -2.47; N 2.64 0.06 -0.15; Ti -1.70 0.06 2.05; Ti -1.67 -2.12 -0.19; Ti -1.64 2.18 -0.16; Ta -1.60 0.09 -2.29; Ta 0.45 -2.04 1.98; Ta 0.46 2.16 1.94; Ti 0.46 -2.06 -2.22; Ti 0.46 2.14 -2.23; Ti 2.62 0.05 1.90; Ti 2.58 -2.02 -0.16; Ti 2.58 2.13 -0.15; N -1.72 -2.10 1.99; Ta 2.57 0.08 -2.25; N -1.72 2.21 1.98"}}, "on the N site": {"solution energy, eV": {"against pure N": {"r²SCAN": 6.02, "PBEsol": 6.1, "RPBE": 5.2, "optB86b-vdW": 5.99}}, "agreement": "r²SCAN, PBEsol, RPBE and optB86b-vdW put it from 5.20 to 6.10 eV, a spread of 15% of r²SCAN's value.", "in r²SCAN": {"guest's nearest atoms' distances, Å": {"Ti": [2.31, 2.42, 2.42], "Ta": [2.44, 2.45, 2.56], "N": [2.89, 2.9, 2.94, 2.94]}, "guest's Bader charge, e": -1.13, "guest's Bader volume, Å³": 16.9, "guest's moment, μB": 0.0, "relaxation volume, Å³": 14.3, "those distances in the perfect crystal, Å": {"Ti": [2.14, 2.16, 2.16], "Ta": [2.16, 2.16, 2.19]}, "guest's distance from the site, Å": 0.15, "largest move of a host atom, Å": 0.33, "strain energy of the fixed cell, eV": 0.16, "atoms around the guest (x y z from it, Å)": "Ti 0.00 -0.01 2.31; Ti -0.01 2.40 -0.26; Ti 0.01 -2.41 -0.25; Ta 2.43 0.00 -0.28; Ta -2.43 -0.01 -0.28; Ta 0.00 -0.01 -2.56; N 0.00 2.14 1.95; N 0.00 -2.15 1.95; N 2.16 -0.01 1.99; N -2.17 0.00 1.99; N 2.16 2.15 -0.17; N -2.17 2.14 -0.17; N 2.17 -2.15 -0.17; N -2.17 -2.16 -0.17; N 0.00 2.16 -2.32; N 0.00 -2.17 -2.32; N 2.15 0.00 -2.39; N -2.15 0.00 -2.39"}}, "added, as an interstitial": {"solution energy, eV": {"r²SCAN": 8.55, "PBEsol": 9.05, "RPBE": 8.38, "optB86b-vdW": 8.81}, "agreement": "r²SCAN, PBEsol, RPBE and optB86b-vdW put it from 8.38 to 9.05 eV, a spread of 8% of r²SCAN's value.", "in r²SCAN": {"form": "The guest lies off the sites, 1.55 Å from the nearest.", "guest's nearest atoms' distances, Å": {"N": [1.98, 1.98, 2.37, 2.38], "Ti": [2.22, 2.22]}, "guest's Bader charge, e": -0.06, "guest's Bader volume, Å³": 12.6, "guest's moment, μB": 0.0, "relaxation volume, Å³": 25.0, "atoms around the guest (x y z from it, Å)": "N 0.37 -1.40 -1.35; N 0.37 1.40 1.35; Ti 0.60 1.51 -1.51; Ti 0.60 -1.51 1.51; N -1.79 -1.09 1.12; N -1.79 1.10 -1.11; Ta -1.95 -1.22 -1.21; Ta -1.94 1.22 1.22; Ta 2.51 -1.03 -1.00; Ta 2.51 1.03 1.00; N 2.58 -1.14 1.21; N 2.58 1.15 -1.20", "strain energy of the fixed cell, eV": 0.49}}}, "run_times": ["r²SCAN relaxation of the perfect supercell, in our DFT code (128 atoms): 82 s on 16 vCPUs (AMD EPYC).", "r²SCAN single points at the full cutoff, on the fine mesh with a search for lower electronic states, and on the coarse mesh, in our DFT code (128 atoms): 733 s on 32 vCPUs (AMD EPYC).", "single points in PBEsol, RPBE, optB86b-vdW, in our DFT code (128 atoms): 118 s on 8 vCPUs (AMD EPYC).", "relaxations of a reference crystal or molecule in each functional, in our DFT code, 10 runs (1 to 8 atoms): 5 to 110 s each on 8 vCPUs (AMD EPYC, Intel Xeon).", "a search for single sites' forms with the learned potential PET-OMat-S 1.0, which only proposes structures, 3 runs (128 atoms): 98 to 139 s each on 4 vCPUs (AMD EPYC, Intel Xeon).", "r²SCAN relaxations of one site, in our DFT code, 3 runs (128 atoms): 158 to 470 s each on 8 vCPUs (AMD EPYC 9755, Intel Xeon 6975P-C, Intel Xeon Platinum 8488C).", "r²SCAN single points at the full cutoff, on the fine mesh with a search for lower electronic states, and on the coarse mesh, in our DFT code, 7 runs (128 to 129 atoms): 45 to 68 s each on one H100.", "single points in PBEsol, RPBE, optB86b-vdW, in our DFT code, 4 runs (128 to 129 atoms): 11 to 28 s each on one H100.", "a search for forms and paths with the learned potential PET-OMat-S 1.0, which only proposes structures (129 atoms): 781 s on 8 vCPUs (AMD EPYC).", "a stretch of the search for the lowest path, which is many r²SCAN relaxations and elastic bands, in our DFT code (129 atoms): 267 s on one H100."]}